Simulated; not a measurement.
{"material": "Pa-3 MgSe₂(100) on P4/nmm BiOBr(001)", "family": "junctions of semiconductors and insulators", "design": {"substrate": "BiOBr", "film": "MgSe2", "fit": 1}, "method": "One abrupt interface between two stoichiometric slabs in vacuum, at 0 K, with the film strained to the substrate. Indices are on the axes of each space group's standard setting. Each crystal was relaxed beforehand in r²SCAN+rVV10 in VASP. The learned potential PET-MAD ranked its faces and endings, and with D3 chose the arrangement, and but for magnetic metals and some other magnets set the film's thinning and inner displacements and each slab's far face, which DFT holds as they are. r²SCAN+rVV10 in our DFT code (PAW, 480 eV, dipole correction) relaxed up to 6 Å on each side of the interface, and the same atoms of each slab alone, for up to three pairs of endings. The values are those of the pair with the highest work of separation less the cost of its two cuts, which is the potential's less what the bare slabs gain in DFT. Band edges are those of the unstrained bulk crystals in HSE06, plus any spin–orbit shift, lined up by the atoms' potentials in each slab's middle, and followed to the interface along any field there. The spin–orbit shifts of BiOBr are HSE06's own, on that build. They're how far the whole zone's edges move, against the mean potential, when the coupling is turned on. The spin–orbit shifts of MgSe₂ are from r²SCAN in VASP.", "check_against_measurements": {"summary": "The valence offsets were compared with published measurements on 103 pairs, whatever face was measured, and the conduction offsets on 40, many of them derived from measured gaps. They were 0.91 and 0.93 eV off (root mean square). Half of the valence offsets were within 0.38 eV, but 19 missed by over 1 eV, and the worst by 3.9 eV. Sorted afterwards, those with a face that is said to be made neutral by a partly filled plane, or with a warning of a field, did no better than predicting no change, and those with a gap of over 6 eV were about 1.2 eV off. The work and the dipole are unchecked. About a fifth of the library was added after this comparison: most of its magnets, ordered alloys and semimetals, every crystal of over 24 atoms, and those with Pr, Nd or a noble gas.", "properties": {"valence offset": {"bar": "missed, with a mean error in a change of 0.92 eV, against a bar of 0.35 and 1.76 for predicting no change", "least_change_taken_as_resolved": "0.95 eV"}, "conduction offset": {"bar": "missed, with a mean error in a change of 0.70 eV, against a bar of 0.35 and 1.42 for predicting no change", "least_change_taken_as_resolved": "0.95 eV"}}}, "warnings": ["Nothing tests how far the two crystals would react in time, or whether this interface could be grown. Other faces, endings or oxygen contents can give very different values."], "caution": "Some of these results are doubtful; see the notes after them.", "substrate": {"formula": "BiOBr", "space_group": "P4/nmm", "lattice_lengths_A": [3.926, 3.926, 8.146], "face": "(001)", "cells_in_the_ending": 1, "outer_planes_before_relaxing": "Br, Bi at 1.5 Å, O₂ at 2.8 Å", "on_the_relaxed_bare_face": "each element's outermost atom lies at a depth of 0.0 Å for Br, 1.6 Å for Bi and 2.8 Å for O", "hse06_gap_eV": 2.68, "r2scan_rvv10_gap_without_spin_orbit_coupling_eV": 2.52, "spin_orbit_coupling_included": true, "bare_ionisation_energy_eV": 7.82, "bare_electron_affinity_eV": 5.14}, "film": {"formula": "MgSe2", "space_group": "Pa-3", "lattice_lengths_A": [6.441, 6.441, 6.441], "face": "(100)", "cells_in_the_ending": 1, "outer_planes_before_relaxing": "Se₂, Mg₂ at 0.7 Å, Se₂ at 1.4 Å", "on_the_relaxed_bare_face": "each element's outermost atom lies at a depth of 0.0 Å for Se and 1.0 Å for Mg", "note": "The lattice lengths are the unstrained crystal's, and the bare levels the strained film's.", "hse06_gap_eV": 2.62, "r2scan_rvv10_gap_without_spin_orbit_coupling_eV": 2.09, "spin_orbit_coupling_included": true, "bare_ionisation_energy_eV": 5.94, "bare_electron_affinity_eV": 3.31}, "fit": "2 cells of MgSe₂(100) on 5 of BiOBr(001), with [01-1] along [120], in 77.1 Å² and 162 atoms; the film is strained by −3.6% and −3.6% in the plane and +2.7% along its normal", "values": {"valence_offset_eV": 1.99, "conduction_offset_eV": 1.93, "work_of_separation_J_per_m2": 0.2, "shortest_distance_across_A": 3.37, "interface_dipole_eV": 0.11, "alignment": "staggered (type II), with the lower conduction edge in BiOBr and the higher valence edge in MgSe₂"}, "standard_errors": {}, "definitions": {"valence_offset_eV": "The film's valence edge less the substrate's.", "conduction_offset_eV": "The film's conduction edge less the substrate's.", "work_of_separation_J_per_m2": "The energy to part the interface into two relaxed slabs, with the film still strained.", "shortest_distance_across_A": "The shortest distance between an atom of the substrate and one of the film.", "interface_dipole_eV": "How far joining raises the film's levels against the substrate's, from where a common vacuum level puts them."}, "search": ["the learned potential PET-MAD, with D3's dispersion, relaxed 32 placings, and has a work of separation of 0.23 J/m² for this one", "BiOBr ends, before relaxing and in one cell of its face, in Br, Bi at 1.5 Å, O₂ at 2.8 Å", "MgSe₂ ends, before relaxing and in one cell of its face, in Se₂, Mg₂ at 0.7 Å, Se₂ at 1.4 Å"], "other_endings": [], "bonding": "shortest distance across 3.37 Å (Se–Br, the film's atom first); contacts within 1.17 times their covalent radii and 0.7 Å of both atoms' shortest: none", "structure": {"cell_A": [[3.926, 7.851, 0.0], [-7.851, 3.926, 0.0], [0.0, 0.0, 57.6]], "symbols": "Br Bi O O Bi Br Br Bi O O Bi Br Br Bi O O Bi Br Br Bi O O Bi Br Br Bi O O Bi Br Br Bi O O Bi Br Br Bi O O Bi Br Br Bi O O Bi Br Br Bi O O Bi Br Br Bi O O Bi Br Br Bi O O Bi Br Br Bi O O Bi Br Br Bi O O Bi Br Br Bi O O Bi Br Br Bi O O Bi Br Se Se Mg Mg Se Se Se Se Mg Mg Se Se Se Se Mg Mg Se Se Se Se Mg Mg Se Se Se Se Mg Mg Se Se Se Se Mg Mg Se Se Se Se Mg Mg Se Se Se Se Mg Mg Se Se Se Se Mg Mg Se Se Se Se Mg Mg Se Se Se Se Mg Mg Se Se Se Se Mg Mg Se Se", "substrate_atoms": 90, "positions_from_the_learned_potential_A": [[-1.97, 3.93, 7.27], [-3.93, 5.89, 8.87], [-3.93, 3.93, 10.11], [-1.97, 5.89, 10.11], [-1.97, 3.93, 11.35], [-3.93, 5.89, 12.89], [-1.96, 3.93, 15.45], [-3.93, 5.89, 16.99], [-3.93, 3.93, 18.24], [-1.96, 5.89, 18.24], [-1.96, 3.93, 19.49], [-3.93, 5.89, 21.04], [-1.96, 3.93, 23.59], [-3.93, 5.88, 25.12], [-3.92, 3.93, 26.38], [-1.96, 5.89, 26.38], [-1.96, 3.93, 27.62], [-3.86, 5.91, 29.18], [-1.97, 7.86, 7.27], [-3.93, 9.81, 8.87], [-3.93, 7.85, 10.11], [-1.97, 9.82, 10.11], [-1.97, 7.85, 11.35], [-3.93, 9.81, 12.89], [-1.96, 7.85, 15.45], [-3.93, 9.81, 16.99], [-3.93, 7.85, 18.24], [-1.96, 9.81, 18.24], [-1.96, 7.85, 19.49], [-3.93, 9.81, 21.04], [-1.96, 7.85, 23.59], [-3.92, 9.82, 25.11], [-3.92, 7.86, 26.37], [-1.96, 9.82, 26.38], [-1.97, 7.85, 27.6], [-3.98, 9.9, 29.18], [-5.89, 3.93, 7.27], [-0.01, 1.96, 8.87], [-0.0, 0.0, 10.11], [-5.89, 5.89, 10.11], [-5.89, 3.93, 11.35], [0.0, 1.96, 12.89], [-5.89, 3.93, 15.45], [0.0, 1.96, 16.99], [0.0, 0.0, 18.24], [-5.89, 5.89, 18.24], [-5.89, 3.93, 19.49], [0.0, 1.96, 21.04], [-5.89, 3.93, 23.59], [-0.01, 1.96, 25.12], [3.92, 7.85, 26.37], [-5.89, 5.89, 26.37], [-5.89, 3.92, 27.61], [0.02, 1.93, 29.16], [1.96, 3.93, 7.27], [-0.01, 5.89, 8.87], [-0.0, 3.93, 10.11], [1.96, 5.89, 10.11], [1.96, 3.93, 11.35], [0.0, 5.89, 12.89], [-5.89, 7.85, 15.45], [0.0, 5.89, 16.99], [0.0, 3.93, 18.24], [1.96, 5.89, 18.24], [-5.89, 7.85, 19.49], [0.0, 5.89, 21.04], [-5.89, 7.85, 23.59], [-0.02, 5.89, 25.11], [-0.0, 3.92, 26.37], [1.96, 5.89, 26.36], [1.96, 3.94, 27.59], [-0.01, 5.8, 29.19], [1.96, 7.86, 7.27], [-0.01, 9.81, 8.87], [-0.0, 7.85, 10.11], [-1.97, 1.96, 10.11], [1.96, 7.85, 11.35], [-3.93, 1.96, 12.89], [1.96, 7.85, 15.45], [-3.93, 1.96, 16.99], [0.0, 7.85, 18.24], [-1.96, 1.96, 18.24], [1.96, 7.85, 19.49], [-3.93, 1.96, 21.04], [1.96, 7.85, 23.59], [-3.92, 1.97, 25.13], [-0.01, 7.85, 26.38], [-1.97, 1.96, 26.37], [1.97, 7.84, 27.6], [-3.96, 1.99, 29.26], [3.68, 7.45, 50.33], [1.31, 4.73, 50.33], [-2.18, 3.03, 49.33], [-0.14, 6.72, 49.33], [1.98, 8.25, 48.86], [0.43, 3.07, 48.87], [-6.5, 4.01, 46.85], [-4.97, 9.23, 46.86], [-1.17, 9.74, 46.23], [2.74, 7.84, 46.23], [0.24, 7.68, 45.46], [-1.31, 2.49, 45.47], [3.6, 7.4, 43.6], [1.22, 4.73, 43.6], [-2.14, 2.91, 42.88], [-0.18, 6.84, 42.87], [1.92, 8.24, 42.15], [0.38, 3.05, 42.16], [-6.49, 4.04, 40.29], [-4.95, 9.22, 40.29], [-1.17, 9.78, 39.57], [2.76, 7.82, 39.57], [0.24, 7.68, 38.85], [-1.31, 2.49, 38.85], [3.61, 7.4, 37.02], [1.23, 4.74, 37.02], [-2.15, 2.94, 36.26], [-0.18, 6.81, 36.21], [1.92, 8.25, 35.6], [0.39, 3.04, 35.61], [-6.45, 4.06, 33.64], [-4.89, 9.23, 33.58], [-1.08, 9.72, 33.16], [2.75, 7.95, 33.11], [0.34, 7.72, 32.21], [-1.27, 2.58, 32.12], [-2.21, 5.48, 50.33], [-4.58, 2.76, 50.33], [-4.14, 8.92, 49.33], [-6.02, 4.75, 49.33], [-3.91, 6.28, 48.86], [-1.54, 8.96, 48.87], [-0.61, 5.97, 46.85], [-3.01, 3.34, 46.86], [0.79, 3.85, 46.23], [-3.15, 5.88, 46.23], [-5.65, 5.71, 45.46], [-3.27, 8.38, 45.47], [-2.29, 5.44, 43.6], [-4.66, 2.77, 43.6], [-4.11, 8.8, 42.88], [-6.07, 4.87, 42.87], [-3.96, 6.28, 42.15], [-1.59, 8.94, 42.16], [-0.6, 6.0, 40.29], [-2.99, 3.33, 40.29], [0.8, 3.89, 39.57], [-3.13, 5.85, 39.57], [-5.65, 5.71, 38.85], [-3.27, 8.38, 38.85], [-2.27, 5.45, 37.03], [-4.65, 2.77, 37.04], [-4.14, 8.84, 36.21], [-6.07, 4.84, 36.25], [-3.98, 6.28, 35.63], [-1.58, 8.94, 35.62], [-0.51, 6.0, 33.61], [-2.9, 3.36, 33.67], [0.86, 3.76, 33.09], [-3.13, 5.94, 33.16], [-5.53, 5.68, 32.17], [-3.1, 8.38, 32.26]], "relaxed_positions_A": [[-1.97, 3.93, 7.27], [-3.93, 5.89, 8.87], [-3.93, 3.93, 10.11], [-1.97, 5.89, 10.11], [-1.97, 3.93, 11.35], [-3.93, 5.89, 12.89], [-1.96, 3.93, 15.45], [-3.93, 5.89, 16.99], [-3.93, 3.93, 18.24], [-1.96, 5.89, 18.24], [-1.96, 3.93, 19.49], [-3.93, 5.89, 21.04], [-1.96, 3.93, 23.59], [-3.93, 5.89, 25.13], [-3.92, 3.93, 26.37], [-1.96, 5.89, 26.38], [-1.96, 3.93, 27.62], [-3.87, 5.91, 29.16], [-1.97, 7.86, 7.27], [-3.93, 9.81, 8.87], [-3.93, 7.85, 10.11], [-1.97, 9.82, 10.11], [-1.97, 7.85, 11.35], [-3.93, 9.81, 12.89], [-1.96, 7.85, 15.45], [-3.93, 9.81, 16.99], [-3.93, 7.85, 18.24], [-1.96, 9.81, 18.24], [-1.96, 7.85, 19.49], [-3.93, 9.81, 21.04], [-1.96, 7.85, 23.59], [-3.92, 9.82, 25.13], [-3.91, 7.86, 26.37], [-1.96, 9.82, 26.38], [-1.96, 7.85, 27.61], [-3.97, 9.89, 29.16], [-5.89, 3.93, 7.27], [-0.01, 1.96, 8.87], [-0.0, 0.0, 10.11], [-5.89, 5.89, 10.11], [-5.89, 3.93, 11.35], [0.0, 1.96, 12.89], [-5.89, 3.93, 15.45], [0.0, 1.96, 16.99], [0.0, 0.0, 18.24], [-5.89, 5.89, 18.24], [-5.89, 3.93, 19.49], [0.0, 1.96, 21.04], [-5.89, 3.93, 23.59], [-0.0, 1.96, 25.13], [3.92, 7.85, 26.37], [-5.88, 5.89, 26.36], [-5.89, 3.92, 27.61], [0.03, 1.94, 29.14], [1.96, 3.93, 7.27], [-0.01, 5.89, 8.87], [-0.0, 3.93, 10.11], [1.96, 5.89, 10.11], [1.96, 3.93, 11.35], [0.0, 5.89, 12.89], [-5.89, 7.85, 15.45], [0.0, 5.89, 16.99], [0.0, 3.93, 18.24], [1.96, 5.89, 18.24], [-5.89, 7.85, 19.49], [0.0, 5.89, 21.04], [-5.89, 7.85, 23.59], [-0.01, 5.9, 25.12], [0.0, 3.92, 26.37], [1.96, 5.89, 26.37], [1.96, 3.94, 27.59], [-0.01, 5.82, 29.17], [1.96, 7.86, 7.27], [-0.01, 9.81, 8.87], [-0.0, 7.85, 10.11], [-1.97, 1.96, 10.11], [1.96, 7.85, 11.35], [-3.93, 1.96, 12.89], [1.96, 7.85, 15.45], [-3.93, 1.96, 16.99], [0.0, 7.85, 18.24], [-1.96, 1.96, 18.24], [1.96, 7.85, 19.49], [-3.93, 1.96, 21.04], [1.96, 7.85, 23.59], [-3.92, 1.97, 25.13], [-0.01, 7.85, 26.37], [-1.96, 1.96, 26.37], [1.97, 7.85, 27.61], [-3.95, 1.99, 29.23], [3.67, 7.44, 50.42], [1.3, 4.72, 50.42], [-2.19, 3.02, 49.42], [-0.14, 6.71, 49.42], [1.97, 8.24, 48.96], [0.42, 3.06, 48.96], [-6.51, 4.0, 46.95], [-4.98, 9.22, 46.95], [-1.18, 9.74, 46.32], [2.73, 7.84, 46.33], [0.23, 7.67, 45.56], [-1.32, 2.48, 45.56], [3.59, 7.39, 43.69], [1.22, 4.72, 43.69], [-2.15, 2.91, 42.97], [-0.19, 6.83, 42.97], [1.92, 8.23, 42.25], [0.37, 3.05, 42.25], [-6.5, 4.03, 40.38], [-4.96, 9.21, 40.38], [-1.17, 9.78, 39.66], [2.75, 7.81, 39.66], [0.23, 7.67, 38.94], [-1.32, 2.48, 38.94], [3.6, 7.4, 37.09], [1.23, 4.73, 37.08], [-2.16, 2.94, 36.33], [-0.18, 6.8, 36.29], [1.92, 8.25, 35.67], [0.38, 3.03, 35.67], [-6.46, 4.05, 33.69], [-4.9, 9.23, 33.62], [-1.08, 9.69, 33.22], [2.75, 7.97, 33.18], [0.34, 7.7, 32.24], [-1.28, 2.59, 32.17], [-2.22, 5.48, 50.42], [-4.59, 2.76, 50.42], [-4.15, 8.91, 49.42], [-6.03, 4.75, 49.42], [-3.92, 6.28, 48.96], [-1.54, 8.95, 48.96], [-0.62, 5.97, 46.95], [-3.02, 3.34, 46.95], [0.78, 3.85, 46.32], [-3.16, 5.87, 46.33], [-5.65, 5.71, 45.56], [-3.28, 8.37, 45.56], [-2.3, 5.43, 43.69], [-4.67, 2.76, 43.69], [-4.11, 8.8, 42.97], [-6.08, 4.87, 42.97], [-3.97, 6.27, 42.25], [-1.59, 8.94, 42.25], [-0.61, 6.0, 40.38], [-2.99, 3.32, 40.38], [0.79, 3.89, 39.66], [-3.13, 5.85, 39.66], [-5.65, 5.71, 38.94], [-3.28, 8.37, 38.94], [-2.28, 5.44, 37.09], [-4.66, 2.76, 37.1], [-4.14, 8.83, 36.29], [-6.07, 4.83, 36.32], [-3.98, 6.28, 35.69], [-1.59, 8.93, 35.68], [-0.52, 6.0, 33.66], [-2.92, 3.36, 33.72], [0.86, 3.75, 33.17], [-3.13, 5.96, 33.22], [-5.54, 5.67, 32.22], [-3.13, 8.4, 32.28]], "largest_force_eV_per_A": 0.026}, "notes_on_the_results": {"warnings": ["The comparison with measurements had no search of the whole zone, and took every spin–orbit shift from r²SCAN, so it doesn't test how the edges of BiOBr and MgSe₂ are found here."]}, "run_times": ["structure search with the learned potential PET-MAD and D3 (162 atoms): 513 s on 16 vCPUs (AMD EPYC).", "r²SCAN+rVV10 potentials and edges of a bulk crystal in our DFT code, 2 runs (6 to 12 atoms): 6 to 12 s each on 16 vCPUs (AMD EPYC, Intel Xeon).", "HSE06 band edges of a bulk crystal in our DFT code, 2 runs (6 to 12 atoms): 8 to 14 s each on 16 vCPUs (AMD EPYC).", "r²SCAN+rVV10 relaxation of a slab in our DFT code, 3 runs (72 to 162 atoms): 42 to 301 s each on 16 vCPUs (AMD EPYC).", "r²SCAN+rVV10 single point of a slab in our DFT code, 3 runs (72 to 162 atoms): 77 to 345 s each on 16 vCPUs (AMD EPYC, Intel Xeon).", "HSE06 band edges of BiOBr, at listed points and over the zone, in our DFT code (6 atoms): 13 s on 16 vCPUs (AMD EPYC).", "HSE06 band edges of BiOBr over the zone, without and with spin–orbit coupling, each started from r²SCAN, in our DFT code (6 atoms): 175 s on 16 vCPUs (Intel Xeon).", "HSE06 band edges of MgSe₂, at listed points and over the zone, in our DFT code (12 atoms): 19 s on 16 vCPUs (Intel Xeon)."]}